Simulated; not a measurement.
{"formula": "Fr2RbYF6", "space_group": "Fm-3m", "property": "effective masses", "method": {"name": "r²SCAN without spin–orbit coupling or phonons, as the bare bands' conductivity masses, averaged over each edge's carriers at 300 K", "program": "The DFT code and BoltzTraP2 26.3.1"}, "notes": ["The distance to the next band is the least at one k-point, among the states within 0.1 eV of the edge.", "Spin–orbit coupling on its heavy atoms can change the masses markedly.", "Coordinates of k are in the reciprocal axes of the conventional cell.", "The remaining notes are on the crystal's structure and ground state.", "Nearly all the compounds of Fr from which the hull is built are copies of like elements' compounds, so a missing competing phase is likelier than usual.", "The gap of a halide in r²SCAN is typically 25 to 35% too narrow, by our tests."], "caution": "Some of these results are doubtful; see the notes after them.", "values": {"electron_mass_mₑ": 0.43, "electron_density_of_states_mass_mₑ": 0.43, "effective_density_of_conduction_states_at_300_K_per_cm3": 7e+18, "conduction_bottom_at": "Γ", "distance_to_the_next_conduction_band_eV": 1.7, "hole_mass_mₑ": 8.0, "hole_density_of_states_mass_mₑ": 39, "effective_density_of_valence_states_at_300_K_per_cm3": 6.1e+21, "valence_top_at": "near k = (1, 0.23, 0)", "distance_to_the_next_valence_band_eV": 0.0}, "structure": {"cell": {"a": 9.707}, "sites": [["Fr", "8c", 0.25, 0.25, 0.25], ["Rb", "4a", 0, 0, 0], ["Y", "4b", 0.5, 0.5, 0.5], ["F", "24e", 0.2767, 0, 0]], "relaxed_in": "r²SCAN", "starting_structure": "a guess, made by putting other elements into another crystal's structure, with its cell estimated from like compounds, by learned potentials and a fit to DFT's volumes"}, "ground_state": {"method": "r²SCAN", "program": "dft", "energy_above_hull_meV_per_atom": 0, "magnetic_order": "none"}, "notes_on_the_results": {"on_the_method": {"known_error": "We have no test on bands as narrow as its holes', whose masses depend strongly on the functional, and whose real carriers often hop as small polarons, while in our tests the electrons' masses of 12 semiconductors were 8% off HSE06's."}}, "run_times": {"this_property": ["r²SCAN single point with band energies, 4 runs (10 atoms, 4×4×4 k-mesh): from 4 s (bands at 1 k-point) to 38 s (bands at 85 k-points) on 4 vCPUs, summing to 79 s.", "r²SCAN single point with band energies, 3 runs (10 atoms, 4×4×4 k-mesh): from 24 s to 29 s (both of those: bands at 320 k-points) on 16 vCPUs (Intel Xeon), summing to 78 s.", "BoltzTraP2, band interpolation and Boltzmann transport (10 atoms, 13 bands, 403 irreducible k-points): 14 s on 4 vCPUs (AMD EPYC).", "Together these used 27 vCPU-minutes."]}}